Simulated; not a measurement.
{"material": "Fm-3m LaH₂(110) on I-42d ZnSiAs₂(110)", "family": "metals on semiconductors and insulators", "design": {"substrate": "ZnSiAs2", "film": "LaH2", "fit": 1}, "method": "One abrupt interface between two stoichiometric slabs in vacuum, at 0 K, with the film strained to the substrate. Indices are on the axes of each space group's standard setting. Each crystal was relaxed beforehand in r²SCAN+rVV10 in VASP. The learned potential PET-MAD ranked its faces and endings, and with D3 chose the arrangement, and but for magnetic metals and some other magnets set the film's thinning and inner displacements and each slab's far face, which DFT holds as they are. r²SCAN+rVV10 in our DFT code (PAW, 480 eV, dipole correction) relaxed up to 6 Å on each side of the interface, and the same atoms of each slab alone, for up to three pairs of endings. The values are those of the pair with the highest work of separation less the cost of its two cuts, which is the potential's less what the bare slabs gain in DFT. Band edges are those of the unstrained bulk crystals in HSE06, plus any spin–orbit shift from r²SCAN in VASP, lined up by the atoms' potentials in each slab's middle, and followed to the interface along any field there.", "check_against_measurements": {"summary": "The barriers were compared with published measurements on 249 pairs, whatever face was measured and with a pair's two barriers related by its measured gap, and were 0.45 eV off for electrons and 0.53 for holes (root mean square), with the largest misses on wide gaps. Their differences between two substrates under one metal beat predicting none, though for electrons only narrowly without the gaps of over 5 eV, but those between two metals on one substrate didn't: they were 0.44 eV off against 0.38, though 70% of those measured at 0.2 eV or more had the right sign. The works were compared with those of 62 pairs, mostly from liquid drops on ceramics or glass and then raised by 28% (the median by which the solid metals' calculated surface energies exceed their liquids' measured surface tensions), and were 0.76 J/m² too high on average, most of all on nitrides, SiC and diamond, and their differences were worse than predicting none (1.04 against 0.54 J/m²). The dipole is unchecked. Where two metals' barriers were calculated to differ by 0.65 eV or more, the measured difference was typically a third of that, so a ranking of metals is the calculation's, and may not hold in real contacts. The 25 electron barriers that were calculated at 0.6 eV or less, with 1.5 eV or more for holes, were 0.5 eV too low on average. About a fifth of the library was added after this comparison: most of its magnets, ordered alloys and semimetals, every crystal of over 24 atoms, and those with Pr, Nd or a noble gas. Eleven electron barriers with those metals, seven of them Cr's, were then 0.77 eV off, or 0.43 without Cr on BN, which was 2.2 eV too low. Three more were stopped unfinished.", "properties": {"electron barrier": {"bar": "missed, with an error in a change of substrate of 0.63 eV, against a bar of 0.40 and 1.31 for predicting no change", "least_change_taken_as_resolved": "0.65 eV"}, "hole barrier": {"bar": "missed, with an error in a change of substrate of 0.80 eV, against a bar of 0.40 and 1.71 for predicting no change", "least_change_taken_as_resolved": "0.8 eV"}}, "failed": {"a barrier's change between two metals on one substrate": "an error of 0.44 eV, against a bar of 0.40 and 0.38 for predicting no change", "work of separation": "an error in a change of 1.04 J/m², against a bar of 0.45 and 0.54 for predicting no change"}}, "known_limit": "Against measurements of liquid metals on crystals with a gap, this method's works of separation did worse than predicting no change. They are those of ideal, clean faces, and can be many times the measured ones, above all on diamond, SiC and nitrides. Our DFT code often warns that a k-mesh, which is shifted off Γ, lacks the crystal's symmetry. For 107 bulk crystals with that warning, the HSE06 gaps were within 0.1 eV of VASP's. Its effect on the slabs is untested.", "warnings": ["Nothing tests how far the two crystals would react in time, or whether this interface could be grown. Other faces, endings or oxygen contents can give very different values."], "caution": "Some of these results are doubtful; see the notes after them.", "substrate": {"formula": "ZnSiAs2", "space_group": "I-42d", "lattice_lengths_A": [5.592, 5.592, 10.902], "face": "(110)", "cells_in_the_ending": 1, "outer_planes_before_relaxing": "ZnSiAs₂, ZnSiAs₂ at 2.0 Å", "on_the_relaxed_bare_face": "each element's outermost atom lies at a depth of 0.0 Å for As, 0.8 Å for Zn and 0.9 Å for Si", "hse06_gap_eV": 1.69, "r2scan_rvv10_gap_without_spin_orbit_coupling_eV": 1.37, "spin_orbit_coupling_included": true, "bare_ionisation_energy_eV": 5.37, "bare_electron_affinity_eV": 3.67}, "film": {"formula": "LaH2", "space_group": "Fm-3m", "lattice_lengths_A": [5.651, 5.651, 5.651], "face": "(110)", "cells_in_the_ending": 1, "outer_planes_before_relaxing": "LaH₂, LaH₂ at 2.0 Å", "on_the_relaxed_bare_face": "each element's outermost atom lies at a depth of 0.0 Å for H and 0.2 Å for La", "note": "The lattice lengths are the unstrained crystal's, and the bare levels the strained film's.", "bare_work_function_eV": 1.65}, "fit": "2 cells of LaH₂(110) on 1 of ZnSiAs₂(110), with [1-12] along [1-11], in 43.1 Å² and 84 atoms; the film is strained by −1.0% and −3.5% in the plane and +1.2% along its normal", "values": {"electron_barrier_eV": 0.49, "hole_barrier_eV": 1.2, "work_of_separation_J_per_m2": 1.76, "shortest_distance_across_A": 1.79, "interface_dipole_eV": -2.51}, "standard_errors": {}, "definitions": {"electron_barrier_eV": "The substrate's conduction edge less the Fermi level.", "hole_barrier_eV": "The Fermi level less the substrate's valence edge.", "work_of_separation_J_per_m2": "The energy to part the interface into two relaxed slabs, with the film still strained.", "shortest_distance_across_A": "The shortest distance between an atom of the substrate and one of the film.", "interface_dipole_eV": "How far joining raises the film's levels against the substrate's, from where a common vacuum level puts them."}, "search": ["the learned potential PET-MAD, with D3's dispersion, relaxed 32 placings, and has a work of separation of 1.97 J/m² for this one", "ZnSiAs₂ ends, before relaxing and in one cell of its face, in ZnSiAs₂, ZnSiAs₂ at 2.0 Å", "LaH₂ ends, before relaxing and in one cell of its face, in LaH₂, LaH₂ at 2.0 Å"], "other_endings": [], "bonding": "shortest distance across 1.79 Å (H–Zn, the film's atom first); contacts within 1.17 times their covalent radii and 0.7 Å of both atoms' shortest: H–Zn 2.3 per nm² at 1.79 Å, La–As 9.3 per nm² at 2.98–3.46 Å, La–Si 4.6 per nm² at 3.06–3.07 Å", "structure": {"cell_A": [[6.734, 0.0, 0.0], [-2.091, 6.401, 0.0], [0.0, 0.0, 48.0]], "symbols": "As Zn Si As As Zn Si As As Zn Si As As Zn Si As As Zn Si As As Zn Si As As Zn Si As As Zn Si As As Zn Si As As Zn Si As As Zn Si As As Zn Si As La H H La H H La H H La H H La H H La H H La H H La H H La H H La H H La H H La H H", "substrate_atoms": 48, "positions_from_the_learned_potential_A": [[1.37, 3.94, 7.02], [-0.71, 3.01, 7.81], [1.56, 6.02, 7.84], [5.73, 0.6, 7.32], [2.27, 0.79, 9.31], [2.26, 3.27, 9.26], [-2.06, 6.39, 9.35], [4.59, 4.02, 9.45], [5.69, 0.82, 11.3], [3.38, 0.01, 11.37], [5.69, 3.18, 11.37], [1.19, 3.96, 11.38], [4.56, 3.96, 13.28], [6.73, 0.0, 13.33], [2.32, 3.2, 13.33], [2.29, 0.84, 13.38], [1.25, 4.04, 15.26], [5.69, 3.2, 15.31], [3.37, 0.0, 15.31], [5.6, 0.76, 15.36], [2.23, 0.76, 17.23], [2.32, 3.2, 17.28], [6.73, 0.0, 17.28], [4.61, 4.04, 17.33], [5.66, 0.84, 19.21], [3.37, 0.0, 19.26], [5.69, 3.2, 19.26], [1.19, 3.96, 19.31], [4.56, 3.96, 21.19], [6.73, 0.0, 21.24], [2.32, 3.2, 21.24], [2.29, 0.84, 21.29], [1.25, 4.04, 23.16], [5.69, 3.2, 23.21], [3.37, 0.0, 23.21], [5.6, 0.76, 23.26], [2.23, 0.77, 25.16], [2.35, 3.19, 25.12], [4.64, 6.4, 25.2], [4.62, 4.04, 25.23], [5.65, 0.83, 27.16], [3.31, 0.01, 27.22], [-1.0, 3.21, 27.12], [1.24, 3.97, 27.12], [4.65, 3.87, 29.12], [-1.8, 6.29, 28.97], [2.38, 3.2, 29.07], [2.43, 0.9, 29.39], [-1.0, 5.63, 40.75], [3.31, 0.05, 40.98], [1.19, 1.59, 40.98], [0.05, 2.42, 38.94], [-0.0, 0.02, 38.92], [0.1, 4.83, 38.92], [-0.99, 5.62, 36.89], [3.38, 0.01, 36.89], [1.13, 1.64, 36.89], [0.05, 2.42, 34.9], [0.0, 0.02, 34.86], [0.08, 4.84, 34.85], [-0.98, 5.63, 32.84], [3.36, 0.03, 32.88], [1.1, 1.58, 32.87], [0.06, 2.49, 30.88], [6.58, 0.1, 30.82], [0.12, 4.81, 30.96], [3.42, 2.42, 40.75], [5.64, 3.25, 40.98], [3.52, 4.79, 40.98], [2.37, 5.62, 38.94], [2.32, 3.22, 38.92], [4.52, 1.63, 38.92], [3.42, 2.42, 36.89], [-1.03, 3.21, 36.89], [3.46, 4.84, 36.89], [2.38, 5.63, 34.9], [2.34, 3.21, 34.86], [4.48, 1.66, 34.81], [3.38, 2.44, 32.8], [5.65, 3.24, 32.88], [3.52, 4.88, 32.86], [2.32, 5.62, 30.88], [1.54, 3.8, 32.26], [4.8, 1.46, 31.32]], "relaxed_positions_A": [[1.37, 3.94, 7.02], [-0.71, 3.01, 7.81], [1.56, 6.02, 7.84], [5.73, 0.6, 7.32], [2.27, 0.79, 9.31], [2.26, 3.27, 9.26], [-2.06, 6.39, 9.35], [4.59, 4.02, 9.45], [5.69, 0.82, 11.3], [3.38, 0.01, 11.37], [5.69, 3.18, 11.37], [1.19, 3.96, 11.38], [4.56, 3.96, 13.28], [6.73, 0.0, 13.33], [2.32, 3.2, 13.33], [2.29, 0.84, 13.38], [1.25, 4.04, 15.26], [5.69, 3.2, 15.31], [3.37, 0.0, 15.31], [5.6, 0.76, 15.36], [2.23, 0.76, 17.23], [2.32, 3.2, 17.28], [6.73, 0.0, 17.28], [4.61, 4.04, 17.33], [5.66, 0.84, 19.21], [3.37, 0.0, 19.26], [5.69, 3.2, 19.26], [1.19, 3.96, 19.31], [4.56, 3.96, 21.19], [6.73, 0.0, 21.24], [2.32, 3.2, 21.24], [2.29, 0.84, 21.29], [1.25, 4.04, 23.16], [5.69, 3.2, 23.21], [3.37, 0.0, 23.21], [5.6, 0.76, 23.26], [2.24, 0.76, 25.16], [2.35, 3.19, 25.14], [4.64, 6.4, 25.21], [4.63, 4.04, 25.23], [5.65, 0.84, 27.17], [3.32, 0.01, 27.22], [-0.98, 3.21, 27.13], [1.26, 3.97, 27.16], [4.65, 3.87, 29.11], [-1.81, 6.27, 28.99], [2.41, 3.17, 29.08], [2.41, 0.88, 29.36], [-1.0, 5.63, 40.73], [3.31, 0.06, 40.95], [1.19, 1.6, 40.96], [0.05, 2.43, 38.92], [-0.01, 0.03, 38.9], [0.1, 4.84, 38.9], [-1.0, 5.63, 36.86], [3.38, 0.02, 36.87], [1.13, 1.65, 36.87], [0.04, 2.42, 34.88], [-0.0, 0.03, 34.86], [0.08, 4.85, 34.84], [-1.0, 5.63, 32.86], [3.36, 0.05, 32.86], [1.12, 1.58, 32.85], [0.04, 2.49, 30.89], [6.53, 0.13, 30.69], [0.09, 4.81, 30.94], [3.41, 2.43, 40.73], [5.63, 3.26, 40.95], [3.51, 4.8, 40.96], [2.37, 5.63, 38.92], [2.31, 3.23, 38.9], [4.51, 1.64, 38.9], [3.42, 2.43, 36.86], [-1.03, 3.22, 36.87], [3.45, 4.85, 36.87], [2.38, 5.64, 34.87], [2.32, 3.22, 34.89], [4.48, 1.66, 34.82], [3.38, 2.44, 32.85], [5.64, 3.23, 32.86], [3.52, 4.87, 32.82], [2.28, 5.65, 30.89], [1.4, 3.9, 32.48], [4.74, 1.51, 31.25]], "largest_force_eV_per_A": 0.038}, "notes_on_the_results": {"warnings": ["The slab of ZnSiAs₂ carries a field, by which its levels are put 0.23 eV lower at the interface than in its middle. The values are less sure for that.", "The joined cell has rearranged, moving an atom of H in LaH₂ by 2.0 Å, and another search could end elsewhere."]}, "run_times": ["structure search with the learned potential PET-MAD and D3 (84 atoms): 232 s on 16 vCPUs (AMD EPYC).", "r²SCAN+rVV10 potentials and edges of a bulk crystal in our DFT code (8 atoms): 8 s on 16 vCPUs (AMD EPYC).", "HSE06 band edges of a bulk crystal in our DFT code (8 atoms): 18 s on 16 vCPUs (Intel Xeon).", "r²SCAN+rVV10 relaxation of a slab in our DFT code, 3 runs (36 to 84 atoms): 70 to 556 s each on 16 vCPUs (AMD EPYC, Intel Xeon).", "r²SCAN+rVV10 single point of a slab in our DFT code, 3 runs (36 to 84 atoms): 64 to 451 s each on 16 vCPUs (AMD EPYC, Intel Xeon)."]}